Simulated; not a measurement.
{"series": "Selective deposition: each precursor on a layer of CF₃C₂H₄SH [3,3,3-trifluoropropanethiol] on bare Ru(0001)", "what_changes": "the precursor", "about": "These values are gathered from the members' own records, and the series may have further members that aren't given here. A pair of members is compared in the methods that have both. The methods disagree on it if two put it in opposite orders, each by more than any stated margin, and it's otherwise too close to tell if one is within that margin. Signs are counted likewise. A percentage is null where the mean size is within the margin. Agreement between methods doesn't show that they're right.", "quantities": [{"quantity": "the whole precursor's adsorption energy on the full layer, in eV", "methods_and_checks": ["Plane-wave PAW DFT on slabs in the DFT code. Learned potentials proposed the structures, r²SCAN+rVV10 converged them, and any other method is a single point on those. Energies have no zero-point terms. Each member has the fastest of its searched reactions, by transition-state theory at 250 °C and 10 Pa, so the sort can change along the series. A product can fall back until its by-product leaves, or until a further step uses it up, which is assumed to take a second. An H atom that splits off an arriving molecule on a metal is assumed not to return. The layer is one packing in a small periodic cell, on an ideal slab, and a missing molecule repeats in every cell. A real layer has a range of gaps, and boundaries and dirt, and can spread aside to make room. A co-reactant can also change it, as by hydrolysing a silane's remaining ligands. So these numbers don't say whether a real film grows. No barrier in a layer has been checked against a measurement. Forty cases on layers were searched again, from another seed and with twice the effort. In r²SCAN+rVV10, 76 bound states moved by 0.06 eV on average (5% of the binding), and three were lower by 0.2 to 0.9 eV. 126 reactions' tops moved by 0.15 eV (13% of their mean distance from the gas's level): 12 were lower by 0.2 to 1.3 eV, and 14 higher by 0.2 to 1.0. So the fastest rate at 250 °C moved over a hundredfold on 17 of 75 faces. Both searches share their potentials and their rules for sites, and can miss the same path. These are calculated steps on ideal slabs, and no forecast of whether or where a film grows, even where the methods agree. A rule that we built on such steps called 22 of 50 published cases of selective deposition rightly (44%), where always saying “no selectivity” gets 25."], "members": [{"member": "Hf(NMe₂)₄ [tetrakis(dimethylamido)hafnium]", "r²SCAN+rVV10": -0.54, "rev-vdW-DF2": -0.45, "optB88-vdW": -0.73}, {"member": "Ru(tmm)(CO)₃ [tricarbonyl(trimethylenemethane)ruthenium]", "r²SCAN+rVV10": -0.31, "rev-vdW-DF2": -0.23, "optB88-vdW": -0.39}]}, {"quantity": "the energy of the fastest reaction's top on the full layer, from the reactants, in eV", "methods_and_checks": ["Plane-wave PAW DFT on slabs in the DFT code. Learned potentials proposed the structures, r²SCAN+rVV10 converged them, and any other method is a single point on those. Energies have no zero-point terms. Each member has the fastest of its searched reactions, by transition-state theory at 250 °C and 10 Pa, so the sort can change along the series. A product can fall back until its by-product leaves, or until a further step uses it up, which is assumed to take a second. An H atom that splits off an arriving molecule on a metal is assumed not to return. The layer is one packing in a small periodic cell, on an ideal slab, and a missing molecule repeats in every cell. A real layer has a range of gaps, and boundaries and dirt, and can spread aside to make room. A co-reactant can also change it, as by hydrolysing a silane's remaining ligands. So these numbers don't say whether a real film grows. No barrier in a layer has been checked against a measurement. Forty cases on layers were searched again, from another seed and with twice the effort. In r²SCAN+rVV10, 76 bound states moved by 0.06 eV on average (5% of the binding), and three were lower by 0.2 to 0.9 eV. 126 reactions' tops moved by 0.15 eV (13% of their mean distance from the gas's level): 12 were lower by 0.2 to 1.3 eV, and 14 higher by 0.2 to 1.0. So the fastest rate at 250 °C moved over a hundredfold on 17 of 75 faces. Both searches share their potentials and their rules for sites, and can miss the same path. These are calculated steps on ideal slabs, and no forecast of whether or where a film grows, even where the methods agree. A rule that we built on such steps called 22 of 50 published cases of selective deposition rightly (44%), where always saying “no selectivity” gets 25."], "members": [{"member": "Hf(NMe₂)₄ [tetrakis(dimethylamido)hafnium]", "note": "Hf(NMe₂)₄ → C₈H₂₃HfN₄* + H*, by C–H scission. Its top is a constrained structure, and no saddle.", "r²SCAN+rVV10": 4.73, "rev-vdW-DF2": 5.39, "optB88-vdW": 4.79}, {"member": "Ru(tmm)(CO)₃ [tricarbonyl(trimethylenemethane)ruthenium]", "note": "Ru(tmm)(CO)₃ → Ru(tmm)(CO)₂* + CO*. Its top is a constrained structure, and no saddle. Somewhere on its path inhibitors have moved across the face, with no barrier calculated for that.", "r²SCAN+rVV10": 5.39, "rev-vdW-DF2": 5.9, "optB88-vdW": 5.8}]}, {"quantity": "the whole precursor's adsorption energy on the layer with one molecule missing, in eV", "methods_and_checks": ["Plane-wave PAW DFT on slabs in the DFT code. Learned potentials proposed the structures, r²SCAN+rVV10 converged them, and any other method is a single point on those. Energies have no zero-point terms. Each member has the fastest of its searched reactions, by transition-state theory at 250 °C and 10 Pa, so the sort can change along the series. A product can fall back until its by-product leaves, or until a further step uses it up, which is assumed to take a second. An H atom that splits off an arriving molecule on a metal is assumed not to return. The layer is one packing in a small periodic cell, on an ideal slab, and a missing molecule repeats in every cell. A real layer has a range of gaps, and boundaries and dirt, and can spread aside to make room. A co-reactant can also change it, as by hydrolysing a silane's remaining ligands. So these numbers don't say whether a real film grows. No barrier in a layer has been checked against a measurement. Forty cases on layers were searched again, from another seed and with twice the effort. In r²SCAN+rVV10, 76 bound states moved by 0.06 eV on average (5% of the binding), and three were lower by 0.2 to 0.9 eV. 126 reactions' tops moved by 0.15 eV (13% of their mean distance from the gas's level): 12 were lower by 0.2 to 1.3 eV, and 14 higher by 0.2 to 1.0. So the fastest rate at 250 °C moved over a hundredfold on 17 of 75 faces. Both searches share their potentials and their rules for sites, and can miss the same path. These are calculated steps on ideal slabs, and no forecast of whether or where a film grows, even where the methods agree. A rule that we built on such steps called 22 of 50 published cases of selective deposition rightly (44%), where always saying “no selectivity” gets 25."], "members": [{"member": "Hf(NMe₂)₄ [tetrakis(dimethylamido)hafnium]", "r²SCAN+rVV10": -0.57, "rev-vdW-DF2": -0.43, "optB88-vdW": -0.75}, {"member": "Ru(tmm)(CO)₃ [tricarbonyl(trimethylenemethane)ruthenium]", "r²SCAN+rVV10": -0.7, "rev-vdW-DF2": -0.58, "optB88-vdW": -0.84}]}, {"quantity": "the energy of the fastest reaction's top on the layer with one molecule missing, from the reactants, in eV", "methods_and_checks": ["Plane-wave PAW DFT on slabs in the DFT code. Learned potentials proposed the structures, r²SCAN+rVV10 converged them, and any other method is a single point on those. Energies have no zero-point terms. Each member has the fastest of its searched reactions, by transition-state theory at 250 °C and 10 Pa, so the sort can change along the series. A product can fall back until its by-product leaves, or until a further step uses it up, which is assumed to take a second. An H atom that splits off an arriving molecule on a metal is assumed not to return. The layer is one packing in a small periodic cell, on an ideal slab, and a missing molecule repeats in every cell. A real layer has a range of gaps, and boundaries and dirt, and can spread aside to make room. A co-reactant can also change it, as by hydrolysing a silane's remaining ligands. So these numbers don't say whether a real film grows. No barrier in a layer has been checked against a measurement. Forty cases on layers were searched again, from another seed and with twice the effort. In r²SCAN+rVV10, 76 bound states moved by 0.06 eV on average (5% of the binding), and three were lower by 0.2 to 0.9 eV. 126 reactions' tops moved by 0.15 eV (13% of their mean distance from the gas's level): 12 were lower by 0.2 to 1.3 eV, and 14 higher by 0.2 to 1.0. So the fastest rate at 250 °C moved over a hundredfold on 17 of 75 faces. Both searches share their potentials and their rules for sites, and can miss the same path. These are calculated steps on ideal slabs, and no forecast of whether or where a film grows, even where the methods agree. A rule that we built on such steps called 22 of 50 published cases of selective deposition rightly (44%), where always saying “no selectivity” gets 25."], "members": [{"member": "Hf(NMe₂)₄ [tetrakis(dimethylamido)hafnium]", "note": "Hf(NMe₂)₄ → C₈H₂₃HfN₄* + H*, by C–H scission. Its product has a HfC₈H₂₃N₄ with no bond to the face or the layer. Whether that would stay wasn't calculated.", "r²SCAN+rVV10": 1.13, "rev-vdW-DF2": 1.57, "optB88-vdW": 0.97}, {"member": "Ru(tmm)(CO)₃ [tricarbonyl(trimethylenemethane)ruthenium]", "note": "[C₃H₄F₃S]* + Ru(tmm)(CO)₃ → [C₃H₄F₃S]Ru(tmm)(CO)₂* + CO, where the inhibitor's group is in square brackets. Its top is a constrained structure, and no saddle. Somewhere on its path other bonds changed too, or an inhibitor was pushed up.", "r²SCAN+rVV10": 0.81, "rev-vdW-DF2": 1.24, "optB88-vdW": 1.28}]}]}